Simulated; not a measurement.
{"property": "nucleation of a metal on a surface: a small cluster, flat against heaped", "metal": "Ta", "atoms": 4, "substrate": "monolayer h-BN", "series": ["Ta clusters on monolayer h-BN, by the number of atoms", "Clusters of 4 atoms on monolayer h-BN, by the metal", "Clusters of 4 Ta atoms, by the substrate"], "slab": "It's one free-standing layer. Its cell has 50 atoms.", "method": "Plane-wave PAW DFT, with a dipole correction, a 2×2 k-mesh and 0.03 eV of Gaussian smearing, from which the energies are extrapolated to none. r²SCAN+rVV10 (cutoff 510 eV) chose the structures. PBEsol (510 eV) and rev-vdW-DF2 (510 eV) relaxed those again wherever they give a value, with no wider search. Each of these has its own lattice constant. HSE06+D3(BJ) (510 eV) gives single points on r²SCAN+rVV10's structures. In the DFT code each final energy had a search for lower electronic states with collinear spins, which doesn't try every magnetic order. There is no spin–orbit, zero-point or thermal term, and no vibrations were calculated. The free atom is in each method's lowest state, which needn't be the real atom's.", "search": "The learned potentials PET-MAD-S v1.6.0 and PET-OMat-S v1.0.0 (with D3) and a third one relaxed 450 random, grown and altered starts, and any that split or came within 4.3 Å of its periodic image was dropped. r²SCAN+rVV10 at 450 eV on a 1×1 k-mesh shifted off Γ began to relax 14 of their low structures, and went on with 2, of which 2 had the full settings. A potential also chose some of the relaxations' steps, but every structure here ends on DFT's own forces (at most 0.06 eV/Å, or 0.08 in the other relaxed methods). In PBEsol the lone adatom is a lower one, at another site or spin than the one that is printed, from a separate search for its diffusion in the same cell. The clusters had no such search, so that is left out of the agreement on the binding's sign.", "definitions": "A cluster is heaped if an atom sits on top of others, or stands over 1.2 Å above one and clearly further from the slab, so an upright one counts. Any other is called flat, and can be tilted, puckered or even three-dimensional. Either may be a saddle. One under which a bond of the slab has parted counts apart, as reacted. Reactions, alloying and defects weren't searched for. But for their difference, the energies are of the lower of flat and heaped, and a positive binding is a gain.", "known_errors": "This method missed our own marks against measurements. In r²SCAN+rVV10, dimers' binding on metals had a median error of 47% (0.09 eV; always guessing the measured median gives 34%), too strong in 6 of 14, with the right sign in 10 of 11 changes over 0.1 eV. Lone atoms' binding, nearly all on metals, had a median error of 26% (0.53 eV; always guessing the measured median gives 15%), too strong in 21 of 26, with the right sign in 48 of 62 changes over 0.1 eV. Whether the flat cluster of six is the lower gave the observed wetting in 50 of 59 pairs, and wrongly said 'wets' in 9 and 'does not wet' in 0, while guessing that metals alone are wetted gets 50. No nitride, silica or passivated face was among these. A search of twice the effort from another seed, on 25 random pairs of this sort, ended over 0.1 eV lower for 8 of 129 structures and as much higher for 1 (by at most 1.2 eV, or 11% of that one's binding against free atoms). It found 6 forms that the first hadn't, and missed 3. With a denser mesh (and a metal one layer thicker) or a wider sheet, the binding per atom of 12 clusters of four against free atoms moved by at most 0.09 eV (2%). Heaped less flat moved by at most 0.11 eV (10% of its mean size), but for one case whose new search missed the lowest heap, by 2.0 eV.", "energies_eV": {"heaped less flat, for the whole cluster (positive if flat is lower)": {"r²SCAN+rVV10": 0.05, "PBEsol": 0.13, "rev-vdW-DF2": -0.03, "HSE06+D3(BJ)": 0.09}, "binding per atom, against lone adatoms": {"r²SCAN+rVV10": 3.73, "PBEsol": 4.18, "rev-vdW-DF2": 4.04, "HSE06+D3(BJ)": 3.68}, "binding of the last atom, against a lone adatom": {"r²SCAN+rVV10": 4.48, "PBEsol": 4.69, "rev-vdW-DF2": 4.57}, "energy per atom over the bulk metal": {"r²SCAN+rVV10": 3.78, "PBEsol": 3.63, "rev-vdW-DF2": 3.52}, "binding per atom, against free atoms": {"r²SCAN+rVV10": 4.53, "PBEsol": 5.31, "rev-vdW-DF2": 4.74, "HSE06+D3(BJ)": 4.31}, "binding against two clusters, of 2 and 2 atoms": {"r²SCAN+rVV10": 6.53, "PBEsol": 7.05, "rev-vdW-DF2": 6.55, "HSE06+D3(BJ)": 6.58}}, "agreement_on_the_sign": {"heaped less flat, for the whole cluster (positive if flat is lower)": "too close to tell, as a value is within 0.05 eV of zero", "binding per atom, against lone adatoms": "all 3 methods agree"}, "structures_in_r²SCAN+rVV10": {"surface_cell_ang": [[12.5, 0.0], [6.25, 10.82]], "flat": {"shape": "planar", "raised_atoms": 0, "distances_between_neighbours_ang": [2.44, 2.44, 2.48, 2.48, 2.77], "each_atom's_nearest_in_the_slab_ang": ["N 2.23, B 2.50, B 2.50", "N 2.30, B 2.44", "N 2.23, B 2.50, B 2.50", "N 2.24, B 2.51, B 2.51"], "heights_over_the_clean_slab's_highest_atom_but_H_ang": [2.51, 2.66, 2.51, 2.53], "largest_move_of_a_slab_atom_but_H_ang": 0.58, "bader_charge_e": 1.27, "atoms'_Hirshfeld_moments_muB": [0.4, 0.9, 0.4, 0.3], "moment_of_the_cell_muB": 2.0, "highest_filled_and_lowest_empty_level_on_the_mesh_from_the_vacuum_eV": [-3.8, -3.03], "binding_within_the_cluster_lifted_off_and_frozen_eV": 14.59, "binding_of_that_frozen_cluster_to_the_slab_eV": 3.53, "distance_to_its_periodic_image_ang": 9.2, "atoms_from_its_middle_ang": ["Ta 0.68 -1.20 -0.04", "Ta 1.77 1.02 0.10", "Ta -0.70 1.19 -0.04", "Ta -1.75 -1.01 -0.02"], "nearest_slab_atoms_ang": ["N -0.61 1.14 -2.26", "N 0.68 -1.09 -2.26", "N -1.88 -1.08 -2.26", "N 1.95 1.13 -2.19", "B 0.66 0.38 -1.97", "B -0.60 -1.83 -2.10", "B -1.88 0.39 -2.10", "B -0.59 2.56 -2.50", "B 1.92 -1.79 -2.50", "B -3.11 -1.80 -2.49", "B 1.92 2.57 -2.47", "B 3.18 0.37 -2.47"]}, "heaped": {"shape": "three-dimensional", "raised_atoms": 1, "distances_between_neighbours_ang": [2.53, 2.54, 2.54, 2.61, 2.61, 2.61], "each_atom's_nearest_in_the_slab_ang": ["N 2.30, B 2.57, B 2.57", "N 2.30, B 2.57, B 2.57", "N 2.30, B 2.57, B 2.57", "B 4.51"], "heights_over_the_clean_slab's_highest_atom_but_H_ang": [2.51, 2.51, 2.51, 4.67], "largest_move_of_a_slab_atom_but_H_ang": 0.41, "bader_charge_e": 1.03, "atoms'_Hirshfeld_moments_muB": [-0.3, -0.3, -0.3, 0.8], "moment_of_the_cell_muB": 0.0, "highest_filled_and_lowest_empty_level_on_the_mesh_from_the_vacuum_eV": [-3.65, -2.79], "binding_within_the_cluster_lifted_off_and_frozen_eV": 15.9, "binding_of_that_frozen_cluster_to_the_slab_eV": 2.17, "distance_to_its_periodic_image_ang": 10.0, "atoms_from_its_middle_ang": ["Ta -1.27 -0.73 -0.54", "Ta 0.00 1.46 -0.54", "Ta 1.27 -0.73 -0.54", "Ta 0.00 0.00 1.62"], "nearest_slab_atoms_ang": ["N 0.00 1.47 -2.84", "N -1.28 -0.74 -2.84", "N 1.28 -0.74 -2.84", "B 1.28 0.73 -2.65", "B -1.28 0.73 -2.65", "B 0.00 -1.48 -2.64", "B 0.00 2.90 -3.04", "B -2.51 -1.45 -3.03", "B 2.51 -1.45 -3.04"]}}, "states_in_HSE06+D3(BJ)": {"flat": {"moment_of_the_cell_muB": 2.0, "highest_filled_and_lowest_empty_level_on_the_mesh_from_the_vacuum_eV": [-3.79, -2.78]}, "heaped": {"moment_of_the_cell_muB": 0.0, "highest_filled_and_lowest_empty_level_on_the_mesh_from_the_vacuum_eV": [-3.71, -2.43]}, "clean slab": {"band_edges_from_the_vacuum_on_a_3x3_mesh_through_Gamma_eV": [-6.57, -0.9]}, "D3's_part_of_heaped_less_flat_which_can_jump_with_coordination_eV": 0.2}, "lone_adatom": {"binding_against_the_free_atom_eV": {"r²SCAN+rVV10": 0.8, "PBEsol": 1.12, "rev-vdW-DF2": 0.69, "HSE06+D3(BJ)": 0.64}, "in_r²SCAN+rVV10": {"each_atom's_nearest_in_the_slab_ang": ["N 2.29"], "heights_over_the_clean_slab's_highest_atom_but_H_ang": [2.35], "largest_move_of_a_slab_atom_but_H_ang": 0.08, "bader_charge_e": 0.27, "atoms'_Hirshfeld_moments_muB": [4.2], "moment_of_the_cell_muB": 5.0, "highest_filled_and_lowest_empty_level_on_the_mesh_from_the_vacuum_eV": [-3.36, -2.11]}}, "free_atom's_unpaired_electrons": {"r²SCAN+rVV10": 3.0, "PBEsol": 3.0, "rev-vdW-DF2": 3.0, "HSE06+D3(BJ)": 3.0}, "bulk_metal_cohesive_energy_eV": {"r²SCAN+rVV10": 8.3, "PBEsol": 8.93, "rev-vdW-DF2": 8.26}, "clean_slab_in_r²SCAN+rVV10": {"band_edges_from_the_vacuum_on_a_3x3_mesh_through_Gamma_eV": [-6.04, -0.84]}, "other_runs": "Those of the lone adatom, the clean slab and the other references are in this pair's record of two atoms, and each smaller cluster's in its own.", "run_times": ["relaxations with a learned potential, and not DFT, 5 runs (54 atoms): 1 to 14 s each on one shared H100.", "search for a cluster's structures on the learned potential PET-MAD-S v1.6.0 (54 atoms): 314 s on 8 vCPUs (AMD EPYC).", "search for a cluster's structures on the learned potential PET-OMat-S v1.0.0 (54 atoms): 290 s on 8 vCPUs (AMD EPYC).", "r²SCAN+rVV10 points of a first look at a cluster, in the DFT code, 9 runs (54 atoms): 125 to 294 s each on 8 vCPUs (AMD EPYC, Intel Xeon).", "r²SCAN+rVV10 points of a first look at a cluster (first steps chosen on PET-MAD-S v1.6.0, corrected to them), in the DFT code, 3 runs (54 atoms): 138 to 201 s each on 8 vCPUs (AMD EPYC).", "r²SCAN+rVV10 points of a first look at a cluster (first steps chosen on PET-OMat-S v1.0.0, corrected to them), in the DFT code, 2 runs (54 atoms): 139 to 164 s each on 8 vCPUs (AMD EPYC).", "r²SCAN+rVV10 points that relax a cluster (first steps chosen on PET-MAD-S v1.6.0, corrected to them), in the DFT code (54 atoms): 40 s on 8 vCPUs (AMD EPYC).", "r²SCAN+rVV10 points that relax a cluster, in the DFT code (54 atoms): 121 s on 8 vCPUs (AMD EPYC).", "r²SCAN+rVV10 points that relax a cluster, with the search for lower states (first steps chosen on PET-MAD-S v1.6.0, corrected to them), in the DFT code (54 atoms): 243 s on 16 vCPUs (AMD EPYC).", "r²SCAN+rVV10 points that relax a cluster, with the search for lower states, in the DFT code (54 atoms): 120 s on 16 vCPUs (AMD EPYC).", "PBEsol points that relax a cluster, with the search for lower states (first steps chosen on PET-MAD-S v1.6.0, corrected to them), in the DFT code (54 atoms): 230 s on 16 vCPUs (Intel Xeon).", "rev-vdW-DF2 points that relax a cluster, with the search for lower states (first steps chosen on PET-MAD-S v1.6.0, corrected to them), in the DFT code (54 atoms): 273 s on 16 vCPUs (Intel Xeon).", "HSE06+D3(BJ) single point of a cluster on its slab, with the search for lower states, in the DFT code, 2 runs (54 atoms): 1,124 to 1,464 s each on 32 vCPUs (Intel Xeon).", "r²SCAN+rVV10 single points of a cluster lifted off its slab, with the search for lower states, in the DFT code, 2 runs (4 atoms): 154 to 189 s each on 8 vCPUs (Intel Xeon).", "PBEsol points that relax a cluster, with the search for lower states, in the DFT code (54 atoms): 428 s on 16 vCPUs (Intel Xeon).", "rev-vdW-DF2 points that relax a cluster, with the search for lower states, in the DFT code (54 atoms): 227 s on 16 vCPUs (AMD EPYC)."]}